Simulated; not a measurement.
{"formula": "BaAg2Al", "space_group": "P6_3/mmc", "property": "orbital make-up of the electronic states", "method": {"name": "r²SCAN, with Löwdin's projections of the states", "program": "our DFT code", "known_error": "In our tests on 61 crystals, our DFT code and VASP agreed within 0.05 eV on a centre and 1 point on a share nine times in ten, but another choice of orbitals often changes a share by 10 to 60% of itself, and typically moves a centre by 0.1 eV, or by 0.3 for an early metal's d and 0.7 for a metal's p."}, "notes": ["Our DFT code projects the states on free atoms' orbitals, made orthogonal by Löwdin's method, and our own script averages over energy, so counts and shares are approximate.", "A shell's centre is the mean energy of the middle 80% of its filled states, over all its element's atoms, and its marks are the means around their 10% and 90% points. Its count includes its share of the bonds, so a formally empty shell has one too.", "Energies are from the Fermi level, and states are counted down to −12 eV, or −17 for Ba 5p and Al 3p. A shell may have gaps between its marks, so its centre is a mean and needn't be a level. Weight in a distant band can pull a mark far out, and the centre too.", "Densities of states are of both spins, and are converged to about 5%, except beside narrow peaks and in dips. Those at the Fermi level are averaged over about 0.1 eV, so beside a steep edge they take in its tail.", "The rest of the states lies in shells that aren't named, such as most elements' outer s, or in no orbital, as between the atoms. Most metals' empty p shells aren't projected on, so their neighbours' counts and shares take in part of that weight.", "The empty d shell of Ba is projected on for the shares, and not for the counts.", "The d shell of Ba is wide enough to take in part of the neighbours' states, so its weight at the Fermi level can be too high.", "These states are calculated without spin–orbit coupling, which would split Ba 5p."], "values": {"filled_shells": {"Ba 5p": {"electrons_per_atom": 6.0, "centre_eV": -14.15, "lower_mark_eV": -14.3, "upper_mark_eV": -14.1}, "Ag 4d": {"electrons_per_atom": 9.8, "centre_eV": -5.2, "lower_mark_eV": -6.1, "upper_mark_eV": -4.4}, "Al 3p": {"electrons_per_atom": 3.0, "centre_eV": -2.08, "lower_mark_eV": -5.8, "upper_mark_eV": -0.2}}, "states_at_the_fermi_level_per_eV_per_atom": 0.53, "mean_states_per_eV_per_atom_in_ranges_from_the_fermi_level": {"−1.5 to 0 eV": 0.46, "−0.3 to 0 eV": 0.63, "0 to 0.3 eV": 0.44, "0 to 1.5 eV": 0.54}, "shares_at_the_fermi_level_percent": {"Al 3p": 46, "Ba 5d": 31, "Ag 4d": 7, "the rest": 17}, "states_at_the_fermi_level_per_eV_per_atom_of_its_element": {"Ba 5d": 0.65, "Ag 4d": 0.073, "Al 3p": 0.96}}, "structure": {"cell": {"a": 4.621, "c": 11.636}, "sites": [["Ba", "2c", "1/3", "2/3", 0.25], ["Ag", "4f", "1/3", "2/3", 0.5411], ["Al", "2a", 0, 0, 0]], "relaxed_in": "r²SCAN", "starting_structure": "a guess, made by putting other elements into a known structure and scaling its cell"}, "ground_state": {"method": "r²SCAN", "program": "our DFT code", "energy_above_hull_meV_per_atom": 44, "magnetic_order": "none"}, "notes_on_the_results": {"notes": ["Within 1.5 eV of the Fermi level the density of states, per eV and atom and averaged over about 0.1 eV, is highest (0.87) at +0.85 eV. It stays above half of that from +0.43 to +1.08 eV. Within 1.5 eV of the Fermi level it is lowest (0.34) at the lower end of that range."]}, "run_times": {"this_property": ["Our DFT code, r²SCAN single point with density of states, 2 runs (8 atoms, 243 k-points, 1,536-point k-mesh for the density of states): 46 to 48 s each on 4 vCPUs (Intel Xeon).", "Of these, the runs added for the analysis of the shells (methods run: r²SCAN) used 3.1 vCPU-minutes.", "Of these, the runs added for the analysis of the Fermi level (methods run: r²SCAN) used 3.2 vCPU-minutes.", "A calculation may also rest on runs that weren't added for it."]}}